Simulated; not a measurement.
{"subject": "Diffusion of S in place of Al, with one Al vacancy, along the Σ3 (111)[1-10] symmetric tilt boundary of NiAl (CsCl type)", "series": ["Vacancies, alone or with a guest, diffusing along the Σ3 (111)[1-10] symmetric tilt boundary of NiAl (CsCl type), in which the moving element changes", "Diffusion of S in place of Al, with one Al vacancy, along grain boundaries of NiAl (CsCl type), in which the boundary changes"], "method": "Plane-wave PAW r²SCAN, at a cutoff of 480 eV, with no spin–orbit coupling, zero-point energy, tunnelling or entropy. The periodic cell has 128 sites and one defect, 8.1 Å from its images. Its size is fixed, as are the atoms at its second boundary, 13.6 Å away. The perfect crystal's cell has 128 sites, and meshes that are about as dense. A learned potential proposed the defect's forms and the hops between them, some of several atoms at once, within about 4.5 Å of the boundary. An optimiser of ours then relaxed on r²SCAN's forces the forms that might be lowest, and the forms and saddles of the lowest routes, aiming at 0.03 eV/Å, on 6 k-points and with a Gaussian smearing of 0.25 eV. Those runs had no spin. It passed by those of the host's hops that the potential, corrected by the case's DFT results, put about 0.3 eV or more under their route's top. Hops in which atoms pass from site to site in a ring round the cell, or that take an antisite about half its width from the rest of the defect, were left out. Each relaxed hop was traced from end to end, in steps that move no atom by more than about 1 Å, so a short one may have no points but its ends and its top. No frequencies were calculated. Each energy is a single point on 35 k-points, with a search for lower electronic states, extrapolated from a smearing of 0.15 eV. There the program solves a few k-points and interpolates to the rest, and the search's trials take a coarser mesh. The other methods are such single points on r²SCAN's deciding structures, on 35 k-points, scaled to their own volume of NiAl: PBEsol (360 eV, lengths × 0.9993) and RPBE (360 eV, lengths × 1.0186). Lengths, charges and moments are r²SCAN's. A route is a chain of hops that carries S on without end, at least partly along the named direction, and its migration barrier is its highest point over that defect's lowest form. A guest and its vacancy or extra atom travel together, within about half the cell's width, so routes on which they part are left out. Of the host's atoms only Al was sent from site to site, so forms and routes with antisites weren't sought, though any that turned up count. They could raise or lower the barrier. Each migration barrier counts from the lowest state in its own cell, so where the boundary binds the mover it can have a higher one than the crystal and still carry more.", "known_errors": "In random cases without a gap, a second search, twice as hard and on another potential, changed the easiest direction's value by 0.03 eV on average (2% of the mean value), and by over 0.1 eV in 4 of 32, and the other direction's by 0.02 eV on average (1% of the mean value), and by over 0.1 eV in 3 of 32. In tests, mostly of metals' grain boundaries, a new search in a cell of about twice the area changed the easiest direction's value by 0.15 eV on average (8% of the mean value), and by over 0.1 eV in 7 of 12, and the other direction's by 0.13 eV on average (6% of the mean value), and by over 0.1 eV in 3 of 11. One ordered boundary or interface at 0 K isn't a real one, which is more disordered and has many routes. ", "lab_check": "Too few measurements could be compared to pass or fail our migration barriers in conducting compounds. The mean error of r²SCAN was 1.56 eV for 3 loosely measured activation energies of guests in films of TiN (205% of their size, with all of ours too high). Such measurements disagree widely, and a film may have open gaps between its grains.", "clean_boundary": {"method": "r²SCAN", "crystal": "CsCl type", "sigma": 3, "disorientation_deg": 60.0, "energy_J_m2": 0.834, "excess_volume_A": 0.34, "roomiest_hole_radius_A": 1.94, "roomiest_hole_radius_in_the_bulk_A": 1.6, "repeat_in_coincidence_cells": 1, "found_by": "A search of 665 trials on interatomic potentials, ranked by the learned PET-MAD, varied the grains' slide, the boundary's number of atoms and its repeat, at the crystal's composition. r²SCAN relaxed the lowest candidates, and this is the lowest of those that ended soundly, or the simplest that ties with it."}, "doubts": ["At the boundary a lone Al vacancy's lowest form has antisites in r²SCAN. Those weren't sought systematically beside the guest, so the pair may be only metastable, and its values don't compare with that vacancy's.", "Some of these results are doubtful; see the notes after them."], "in_the_perfect_crystal": [{"defect": "S in place of Al, with one Al vacancy", "searched": {"PET-MAD": {"starts": 20, "forms": 5, "paths": 10}, "r²SCAN": {"forms": 3, "paths": 2}}, "forms": [{"form": "A", "S": {"neighbours_A": {"Ni": [2.13, 2.21, 2.22, 2.28]}, "next_atom_beyond_those_A": 2.7, "Voronoi_volume_A3": 13.8, "from_the_nearest_Al_site_A": 0.99, "Bader_charge_e": -0.81}, "antisites": ["Ni on Al, 2.5 Å from the empty site"], "atoms_between_sites": ["S"], "element_of_the_empty_site": "Ni", "emptiest_Al_site_before_it_was_emptied": {"neighbours_A": {"Ni": [2.48, 2.48, 2.48, 2.48, 2.48, 2.48, 2.48, 2.48], "Al": [2.86, 2.86, 2.86, 2.86, 2.86, 2.86]}, "next_atom_beyond_those_A": 4.05, "Voronoi_volume_A3": 11.7}, "nearest_atom_to_that_site_now_A": 0.12, "S_to_that_A": 2.03, "host_atoms_well_off_their_sites": 1, "over_the_lowest_form_eV": {"r²SCAN": 0.0}}, {"form": "B", "S": {"neighbours_A": {"Ni": [2.21, 2.21, 2.23, 2.23]}, "next_atom_beyond_those_A": 2.74, "Voronoi_volume_A3": 12.2, "from_the_nearest_Al_site_A": 0.45, "Bader_charge_e": -0.72}, "emptiest_Al_site_before_it_was_emptied": {"neighbours_A": {"Ni": [2.48, 2.48, 2.48, 2.48, 2.48, 2.48, 2.48, 2.48], "Al": [2.86, 2.86, 2.86, 2.86, 2.86, 2.86]}, "next_atom_beyond_those_A": 4.05, "Voronoi_volume_A3": 11.7}, "nearest_atom_to_that_site_now_A": 2.42, "S_to_that_A": 2.42, "over_the_lowest_form_eV": {"r²SCAN": 0.62}}, {"form": "C", "S": {"neighbours_A": {"Ni": [2.22, 2.23, 2.4, 2.43, 2.45, 2.47], "Al": [2.71, 2.72]}, "next_atom_beyond_those_A": 2.81, "Voronoi_volume_A3": 11.6, "from_the_nearest_Al_site_A": 0.34, "Bader_charge_e": -0.83}, "emptiest_Al_site_before_it_was_emptied": {"neighbours_A": {"Ni": [2.48, 2.48, 2.48, 2.48, 2.48, 2.48, 2.48, 2.48], "Al": [2.86, 2.86, 2.86, 2.86, 2.86, 2.86]}, "next_atom_beyond_those_A": 4.05, "Voronoi_volume_A3": 11.7}, "nearest_atom_to_that_site_now_A": 2.45, "S_to_that_A": 3.71, "over_the_lowest_form_eV": {"r²SCAN": 1.19}}], "main_hops": [{"hop": 1, "between_forms": ["B", "B"], "atoms_that_move_A": [["S", 1.98]], "S_at_the_top": {"neighbours_A": {"Ni": [2.12, 2.12, 2.13, 2.13]}, "next_atom_beyond_those_A": 3.17, "Voronoi_volume_A3": 14.5, "Bader_charge_e": -0.63}, "top_over_its_two_ends_eV": {"r²SCAN": [0.31, 0.31]}, "top_over_the_lowest_form_eV": {"r²SCAN": 0.94}}, {"hop": 2, "between_forms": ["B", "C"], "atoms_that_move_A": [["Al", 2.8]], "Al_at_the_top": {"neighbours_A": {"Ni": [2.26, 2.26, 2.36, 2.36], "S": [2.55]}, "next_atom_beyond_those_A": 3.01, "Voronoi_volume_A3": 15.3, "Bader_charge_e": 1.91}, "top_over_its_two_ends_eV": {"r²SCAN": [1.7, 1.13]}, "top_over_the_lowest_form_eV": {"r²SCAN": 2.32}}], "lowest_route_in_any_direction": {"hops_in_a_repeat": 5, "repeat_A": 2.86, "highest_hop": 2, "migration_barrier_eV": {"r²SCAN": 2.32, "PBEsol": 2.18, "RPBE": 1.93}}}], "at_the_boundary": [{"defect": "S in place of Al, with one Al vacancy", "searched": {"PET-MAD": {"starts": 49, "forms": 39, "paths": 112}, "r²SCAN": {"forms": 10, "paths": 3, "further_tops_looked_at": 3}}, "forms": [{"form": "A", "S": {"height_A": 1.34, "neighbours_A": {"Ni": [2.21, 2.29, 2.34, 2.34], "Al": [2.66, 2.66, 2.82, 2.82]}, "next_atom_beyond_those_A": 3.25, "Voronoi_volume_A3": 14.6, "from_the_nearest_Al_site_A": 1.57, "Bader_charge_e": -1.05}, "antisites": ["Ni on Al, 2.9 Å from the empty site"], "atoms_between_sites": ["S"], "element_of_the_empty_site": "Al", "emptiest_Al_site_before_it_was_emptied": {"height_A": 3.52, "neighbours_A": {"Ni": [2.34, 2.45, 2.46, 2.46, 2.46, 2.52, 2.52, 2.52], "Al": [2.83, 2.83, 2.83, 2.93, 2.93, 2.93]}, "next_atom_beyond_those_A": 4.01, "Voronoi_volume_A3": 11.6}, "nearest_atom_to_that_site_now_A": 0.17, "S_to_that_A": 2.34, "host_atoms_well_off_their_sites": 1, "over_the_lowest_form_eV": {"r²SCAN": 0.0}}, {"form": "B", "S": {"height_A": 1.0, "neighbours_A": {"Ni": [2.15, 2.25, 2.3, 2.32]}, "next_atom_beyond_those_A": 2.74, "Voronoi_volume_A3": 14.3, "from_the_nearest_Al_site_A": 1.32, "Bader_charge_e": -0.88}, "antisites": ["Ni on Al, 2.6 Å from the empty site"], "atoms_between_sites": ["S"], "element_of_the_empty_site": "Ni", "emptiest_Al_site_before_it_was_emptied": {"height_A": 0.0, "neighbours_A": {"Ni": [2.58, 2.58, 2.62, 2.62, 2.62, 2.62, 2.62, 2.62], "Al": [2.93, 2.93, 2.93, 2.93, 2.93, 2.93]}, "next_atom_beyond_those_A": 4.05, "Voronoi_volume_A3": 14.0}, "nearest_atom_to_that_site_now_A": 0.29, "S_to_that_A": 1.88, "host_atoms_well_off_their_sites": 1, "over_the_lowest_form_eV": {"r²SCAN": 0.05}}, {"form": "C", "S": {"height_A": 1.08, "neighbours_A": {"Ni": [2.16, 2.17, 2.29], "Al": [2.37, 2.44]}, "next_atom_beyond_those_A": 2.92, "Voronoi_volume_A3": 14.6, "from_the_nearest_Al_site_A": 2.03, "Bader_charge_e": -1.25}, "antisites": ["Ni on Al, 4.0 Å from the empty site", "S on Ni, 2.4 Å from the empty site"], "element_of_the_empty_site": "Al", "emptiest_Al_site_before_it_was_emptied": {"height_A": 1.76, "neighbours_A": {"Ni": [2.41, 2.41, 2.41, 2.48, 2.48, 2.48, 2.53], "Al": [2.93, 2.93, 2.93, 2.93, 2.93, 2.93]}, "next_atom_beyond_those_A": 3.52, "Voronoi_volume_A3": 12.8}, "nearest_atom_to_that_site_now_A": 2.29, "S_to_that_A": 2.31, "host_atoms_well_off_their_sites": 1, "over_the_lowest_form_eV": {"r²SCAN": 0.31}}, {"form": "D", "S": {"height_A": 0.68, "neighbours_A": {"Ni": [2.18, 2.22, 2.38], "Al": [2.35, 2.35]}, "next_atom_beyond_those_A": 3.02, "Voronoi_volume_A3": 15.0, "from_the_nearest_Al_site_A": 1.32, "Bader_charge_e": -1.25}, "emptiest_Al_site_before_it_was_emptied": {"height_A": 1.76, "neighbours_A": {"Ni": [2.41, 2.41, 2.41, 2.48, 2.48, 2.48, 2.53], "Al": [2.93, 2.93, 2.93, 2.93, 2.93, 2.93]}, "next_atom_beyond_those_A": 3.52, "Voronoi_volume_A3": 12.8}, "nearest_atom_to_that_site_now_A": 1.49, "S_to_that_A": 3.7, "host_atoms_well_off_their_sites": 1, "over_the_lowest_form_eV": {"r²SCAN": 0.49}}], "main_hops": [{"hop": 1, "between_forms": ["C", "D"], "atoms_that_move_A": [["Al", 2.97], ["S", 1.72], ["Ni", 1.53], ["Ni", 0.95], ["Ni", 0.89]], "S_at_the_top": {"height_A": 0.85, "neighbours_A": {"Ni": [2.09, 2.19, 2.36], "Al": [2.24, 2.28]}, "next_atom_beyond_those_A": 2.75, "Voronoi_volume_A3": 13.5, "Bader_charge_e": -1.39}, "top_over_its_two_ends_eV": {"r²SCAN": [1.31, 1.14]}, "top_over_the_lowest_form_eV": {"r²SCAN": 1.62}}], "lowest_route_along_[1-10]": {"highest_hop": 1, "migration_barrier_eV": {"r²SCAN": 1.62, "PBEsol": 1.69, "RPBE": 1.42}}, "lowest_route_along_[11-2]": {"highest_hop": 1, "migration_barrier_eV": {"r²SCAN": 1.62, "PBEsol": 1.69, "RPBE": 1.42}}}], "result": {"in the perfect crystal": {"migration_barrier_eV": {"r²SCAN": 2.32, "PBEsol": 2.18, "RPBE": 1.93}}, "along [1-10]": {"migration_barrier_eV": {"r²SCAN": 1.62, "PBEsol": 1.69, "RPBE": 1.42}}, "along [11-2]": {"migration_barrier_eV": {"r²SCAN": 1.62, "PBEsol": 1.69, "RPBE": 1.42}}, "segregation_energy_eV_negative_if_bound": {"r²SCAN": -0.61, "PBEsol": -0.45, "RPBE": -0.49}, "easiest_top_over_the_lowest_state_in_the_perfect_crystal_eV": {"r²SCAN": 1.01, "PBEsol": 1.24, "RPBE": 0.93}, "easiest_direction_less_the_perfect_crystal_eV": {"r²SCAN": -0.7, "PBEsol": -0.49, "RPBE": -0.51}, "agreement": "The methods agree on the sign. In r²SCAN, PBEsol and RPBE the migration barrier is lower along the boundary. They span 0.21 eV, or 30% of the largest.", "with_the_segregation_energy_counted": {"about": "That difference plus the segregation energy is the change in the activation energy of the flux that this defect carries, while it's dilute and in equilibrium with the perfect crystal. A strongly bound one soon fills its sites, and then gains less. Another defect may carry more.", "easiest_direction_less_the_perfect_crystal_eV": {"r²SCAN": -1.31, "PBEsol": -0.94, "RPBE": -1.0}, "agreement": "The methods agree on the sign. In r²SCAN, PBEsol and RPBE that flux has a lower activation energy along the boundary. They span 0.37 eV, or 28% of the largest."}, "log10_rates": {"about": "The common logarithm of (kT/h) exp(−E/kT), per second, with that migration barrier as E. The prefactor is assumed, and entropies and correlation are left out, so it may be off by a few powers of ten. It's for a defect that is already there.", "at_100_C": {"easiest direction": {"r²SCAN": -9.0, "PBEsol": -9.9, "RPBE": -6.3, "spread": 3.6}, "perfect crystal": {"r²SCAN": -18.4, "PBEsol": -16.6, "RPBE": -13.2, "spread": 5.2}}, "at_400_C": {"easiest direction": {"r²SCAN": 1.0, "PBEsol": 0.5, "RPBE": 2.5, "spread": 2.0}, "perfect crystal": {"r²SCAN": -4.2, "PBEsol": -3.2, "RPBE": -1.3, "spread": 2.9}}}}, "structures": {"of": "S in place of Al, with one Al vacancy, at the boundary, relaxed in r²SCAN", "cell_A": [[8.0999, 0.0, 0.0], [4.05, 7.0148, 0.0], [0.0, 0.0, 27.1272]], "boundary_at_z_A": 13.56, "symbols": "Ni Ni Ni Ni Ni Ni Ni Ni Al Al Al Al Al Al Al Al Al Al Al Al Ni Ni Ni Ni Ni Ni Ni Ni Ni Ni Ni Ni Ni Ni Ni Ni Ni Ni Ni Ni Ni Ni Ni Ni Ni Ni Ni Ni Ni Ni Ni Ni Ni Ni Ni Ni Ni Ni Ni Ni Ni Ni Ni Ni Ni Ni Ni Ni Ni Ni Ni Ni Ni Ni Ni Ni Al Al Al Al Al Al Al Al Al Al Al Al Al Al Al Al Al Al Al Al Al Al Al Al Al Al Al Al Al Al Al Al Al Al Al Al Al Al Al Al Al Al Al Al Al Al Al Al Al Al S", "lowest_form_A": [[5.06, 2.92, 1.18], [5.06, 2.92, 25.95], [7.09, 6.43, 1.18], [7.09, 6.43, 25.95], [9.11, 2.92, 1.18], [9.11, 2.92, 25.95], [11.14, 6.43, 1.18], [11.14, 6.43, 25.95], [1.01, 0.58, 0.0], [3.04, 1.75, 1.76], [3.04, 1.75, 25.37], [3.04, 4.09, 0.0], [5.06, 5.26, 1.76], [5.06, 5.26, 25.37], [5.06, 0.58, 0.0], [7.09, 1.75, 1.76], [7.09, 1.75, 25.37], [7.09, 4.09, 0.0], [9.11, 5.26, 1.76], [9.11, 5.26, 25.37], [1.01, 0.58, 2.59], [3.04, 1.76, 4.3], [5.06, 2.93, 6.01], [1.0, 0.59, 7.59], [3.02, 1.75, 9.24], [5.1, 2.99, 11.06], [1.07, 0.65, 12.37], [1.02, 0.59, 14.74], [5.06, 2.95, 16.1], [3.06, 1.78, 17.78], [1.02, 0.6, 19.52], [5.07, 2.93, 21.14], [3.04, 1.76, 22.82], [1.01, 0.59, 24.54], [3.04, 4.09, 2.6], [5.05, 5.26, 4.3], [7.08, 6.42, 5.99], [3.02, 4.08, 7.66], [5.06, 5.26, 9.34], [7.11, 6.44, 10.97], [2.99, 4.06, 10.19], [3.06, 4.11, 14.38], [7.12, 6.45, 16.11], [5.07, 5.26, 17.8], [3.05, 4.1, 19.49], [7.1, 6.44, 21.11], [5.07, 5.26, 22.82], [3.04, 4.09, 24.54], [5.06, 0.58, 2.6], [7.09, 1.75, 4.29], [9.11, 2.92, 5.98], [5.08, 0.6, 7.64], [7.08, 1.75, 9.21], [9.02, 2.87, 10.91], [5.05, 0.58, 12.38], [5.08, 0.6, 14.76], [9.16, 2.95, 16.07], [7.1, 1.76, 17.94], [5.08, 0.6, 19.53], [9.13, 2.93, 21.13], [7.1, 1.76, 22.84], [5.06, 0.59, 24.54], [7.08, 4.09, 2.59], [9.11, 5.26, 4.3], [11.14, 6.43, 6.01], [7.08, 4.08, 7.59], [9.1, 5.25, 9.25], [11.21, 6.43, 11.05], [7.18, 4.11, 12.37], [7.09, 4.1, 14.74], [11.16, 6.41, 16.1], [9.15, 5.26, 17.78], [7.1, 4.1, 19.52], [11.15, 6.43, 21.14], [9.12, 5.26, 22.82], [7.09, 4.09, 24.54], [5.06, 2.92, 3.54], [1.01, 0.58, 5.12], [3.04, 1.75, 6.78], [5.01, 2.96, 8.52], [1.03, 0.56, 10.04], [5.28, 2.82, 13.6], [3.06, 1.78, 15.23], [1.02, 0.6, 17.07], [5.07, 2.94, 18.65], [3.05, 1.76, 20.31], [1.02, 0.59, 22.0], [5.07, 2.93, 23.6], [7.09, 6.43, 3.53], [3.04, 4.09, 5.16], [5.06, 5.26, 6.83], [7.08, 6.42, 8.47], [3.03, 1.82, 11.72], [7.08, 6.42, 13.52], [5.08, 5.27, 15.29], [3.05, 4.1, 16.94], [7.1, 6.44, 18.64], [5.07, 5.27, 20.32], [3.05, 4.1, 21.99], [7.09, 6.43, 23.59], [9.11, 2.92, 3.53], [5.06, 0.58, 5.14], [7.08, 1.75, 6.77], [9.13, 2.93, 8.47], [5.07, 0.59, 10.06], [7.08, 1.75, 11.72], [8.98, 2.84, 13.54], [7.12, 1.77, 15.45], [5.09, 0.6, 17.08], [9.14, 2.94, 18.64], [7.1, 1.76, 20.36], [5.07, 0.59, 22.0], [9.12, 2.93, 23.59], [11.14, 6.43, 3.54], [7.08, 4.09, 5.12], [9.11, 5.27, 6.78], [11.14, 6.37, 8.52], [7.07, 4.12, 10.04], [9.17, 5.22, 11.72], [11.15, 6.67, 13.6], [9.15, 5.26, 15.23], [7.11, 4.1, 17.07], [11.15, 6.42, 18.65], [9.12, 5.27, 20.31], [7.1, 4.1, 22.0], [11.14, 6.43, 23.6], [3.75, 4.5, 12.22]], "top_of_the_easiest_route_A": [[5.06, 2.92, 1.18], [5.06, 2.92, 25.95], [7.09, 6.43, 1.18], [7.09, 6.43, 25.95], [9.11, 2.92, 1.18], [9.11, 2.92, 25.95], [11.14, 6.43, 1.18], [11.14, 6.43, 25.95], [1.01, 0.58, 0.0], [3.04, 1.75, 1.76], [3.04, 1.75, 25.37], [3.04, 4.09, 0.0], [5.06, 5.26, 1.76], [5.06, 5.26, 25.37], [5.06, 0.58, 0.0], [7.09, 1.75, 1.76], [7.09, 1.75, 25.37], [7.09, 4.09, 0.0], [9.11, 5.26, 1.76], [9.11, 5.26, 25.37], [1.01, 0.59, 2.59], [3.02, 1.78, 4.31], [5.05, 2.97, 6.01], [0.99, 0.64, 7.63], [3.0, 1.81, 9.27], [5.02, 2.89, 10.87], [1.06, -0.42, 12.31], [1.07, 0.46, 14.76], [5.09, 2.87, 16.11], [3.06, 1.72, 17.88], [1.04, 0.55, 19.53], [5.08, 2.9, 21.13], [3.05, 1.74, 22.83], [1.01, 0.58, 24.54], [3.04, 4.1, 2.59], [5.05, 5.29, 4.29], [7.06, 6.45, 6.01], [3.0, 4.12, 7.6], [5.0, 5.36, 9.91], [7.07, 6.62, 10.91], [4.04, 4.54, 12.35], [3.1, 4.01, 14.65], [7.11, 6.35, 16.14], [5.11, 5.2, 17.72], [3.06, 4.06, 19.51], [7.1, 6.4, 21.13], [5.08, 5.24, 22.82], [3.04, 4.09, 24.54], [5.06, 0.59, 2.6], [7.08, 1.78, 4.29], [9.1, 2.96, 5.95], [5.06, 0.61, 7.6], [7.07, 1.81, 9.23], [8.97, 3.04, 10.87], [5.08, 0.62, 12.36], [5.11, 0.52, 14.75], [9.17, 2.86, 16.15], [7.11, 1.72, 17.87], [5.09, 0.56, 19.52], [9.13, 2.89, 21.15], [7.1, 1.74, 22.83], [5.07, 0.58, 24.54], [7.08, 4.1, 2.59], [9.1, 5.28, 4.29], [11.14, 6.45, 6.02], [7.1, 4.12, 7.57], [9.1, 5.3, 9.26], [11.03, 6.53, 10.94], [6.49, 4.46, 12.29], [7.19, 4.0, 14.59], [11.21, 6.36, 16.09], [9.14, 5.21, 17.85], [7.11, 4.05, 19.5], [11.17, 6.4, 21.12], [9.12, 5.24, 22.83], [7.09, 4.09, 24.54], [5.05, 2.94, 3.54], [1.0, 0.6, 5.14], [3.03, 1.78, 6.8], [5.03, 3.02, 8.47], [0.98, 0.73, 10.16], [5.15, 2.75, 13.58], [3.08, 1.67, 15.39], [1.04, 0.54, 17.09], [5.09, 2.9, 18.65], [3.06, 1.72, 20.35], [1.03, 0.56, 22.01], [5.07, 2.91, 23.59], [7.08, 6.45, 3.54], [3.03, 4.12, 5.13], [5.05, 5.3, 6.85], [7.01, 6.46, 8.48], [2.98, 4.1, 10.12], [7.2, 6.49, 13.59], [5.14, 5.14, 15.06], [3.07, 4.04, 17.03], [7.11, 6.38, 18.65], [5.09, 5.23, 20.3], [3.06, 4.07, 22.0], [7.1, 6.42, 23.6], [9.11, 2.94, 3.52], [5.05, 0.61, 5.13], [7.07, 1.78, 6.77], [9.1, 2.97, 8.43], [5.02, 0.65, 10.01], [7.0, 1.9, 11.73], [9.39, 1.76, 12.95], [7.17, 1.72, 15.34], [5.1, 0.53, 17.08], [9.14, 2.89, 18.66], [7.11, 1.72, 20.34], [5.08, 0.56, 22.0], [9.12, 2.91, 23.6], [11.13, 6.45, 3.54], [7.07, 4.12, 5.11], [9.1, 5.3, 6.78], [11.18, 6.44, 8.51], [7.03, 4.16, 10.01], [8.87, 5.38, 11.72], [11.11, 6.58, 13.54], [9.15, 5.19, 15.36], [7.13, 4.03, 17.0], [11.18, 6.38, 18.64], [9.13, 5.23, 20.33], [7.1, 4.07, 21.99], [11.15, 6.42, 23.59], [2.1, 3.83, 12.71]]}, "notes_on_the_results": {"doubts": ["For S in place of Al, with one Al vacancy, at the boundary: its lowest form has an atom on another element's site, and might come apart. Such forms weren't sought systematically, so other cells may have one that was missed. In r²SCAN, at the relaxations' settings, it lies 0.18 eV under the lowest relaxed form with none, from which its barriers would be that much lower. The relaxed hops of its routes don't pass that form, so its barriers assume equilibrium between the forms, and leaving it may take more.", "For S in place of Al, with one Al vacancy, at the boundary: its route along [1-10] passes a form with an atom on another element's site, and such routes weren't sought systematically.", "For S in place of Al, with one Al vacancy, at the boundary: its route along [11-2] passes a form with an atom on another element's site, and such routes weren't sought systematically.", "For S in place of Al, with one Al vacancy, at the boundary: its highest hop along [1-10] moves 5 atoms at once, by 8.1 Å in all, in a cell only 8.1 Å wide, so its barrier may depend on that width.", "For S in place of Al, with one Al vacancy, at the boundary: its highest hop along [11-2] moves 5 atoms at once, by 8.1 Å in all, in a cell only 8.1 Å wide, so its barrier may depend on that width.", "For S in place of Al, with one Al vacancy, in the perfect crystal: its lowest form has an atom on another element's site, and might come apart. Such forms weren't sought systematically, so other cells may have one that was missed. In r²SCAN, at the relaxations' settings, it lies 0.62 eV under the lowest relaxed form with none, from which its barriers would be that much lower. Its routes don't pass that form, so its barriers assume equilibrium between the forms, and leaving it may take more.", "In the perfect crystal a lone Al vacancy's lowest form has antisites in r²SCAN. Those weren't sought systematically beside the guest, so the pair may be only metastable, and its values don't compare with that vacancy's."]}, "run_times": ["search for forms and paths on the learned potential PET-MAD (127 atoms): 1,306 s on 16 vCPUs (AMD EPYC).", "force constants on the learned potential PET-MAD, from which DFT's optimiser starts, 5 runs (127 atoms): 32 to 140 s each on 8 vCPUs (AMD EPYC, Intel Xeon).", "r²SCAN relaxations of forms, paths and saddles in the DFT code, 6 runs (127 atoms): 9 to 84 s each on one H100.", "search for forms and paths on the learned potential PET-MAD, 8 runs (127 atoms): 3 to 323 s each on 8 vCPUs (AMD EPYC, Intel Xeon).", "r²SCAN single point, with a search for lower electronic states, in the DFT code, 10 runs (127 atoms): 34 to 45 s each on one H100.", "PBEsol stresses of the perfect crystal, for its lattice, in the DFT code (2 atoms): 5 s on 16 vCPUs (AMD EPYC).", "PBEsol single point, with a search for lower electronic states, in the DFT code, 5 runs (127 atoms): 18 to 28 s each on one H100.", "RPBE stresses of the perfect crystal, for its lattice, in the DFT code (2 atoms): 7 s on 16 vCPUs (AMD EPYC).", "RPBE single point, with a search for lower electronic states, in the DFT code, 6 runs (127 to 128 atoms): 18 to 37 s each on one H100.", "r²SCAN single point, with a search for lower electronic states, in the DFT code, 2 runs (128 atoms): 32 to 71 s each on one H200.", "PBEsol single point, with a search for lower electronic states, in the DFT code, 2 runs (128 atoms): 18 to 24 s each on one H200.", "RPBE single point, with a search for lower electronic states, in the DFT code (128 atoms): 21 s on one H200.", "r²SCAN relaxations of forms, paths and saddles in the DFT code, 5 runs (127 atoms): 310 to 595 s each on 8 vCPUs (AMD EPYC 9755)."]}